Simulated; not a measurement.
{"formula": "Ag2Po", "space_group": "P2_1/c", "property": "electric field gradients and quadrupole couplings", "method": {"name": "r²SCAN", "program": "dft", "known_error": "In our tests on 74 crystals, 83 quadrupole couplings of various elements lay typically 10% from the measured ones, and within 25% four times in five, though small ones can be far off."}, "notes": ["The gradients are for atoms at rest. Vzz is the tensor's principal value of largest size. A site's number counts its element's sites in the structure's order.", "Spin–orbit coupling is left out, which can move the gradients at and beside Po. In our tests it moved some heavy elements' by next to nothing, and Bi's in Bi₂Se₃ by over half.", "We haven't compared a gradient at Po with measurement, so the known error doesn't cover it.", "The remaining notes are on the crystal's structure and ground state.", "Nearly all the compounds of Po from which the hull is built are copies of like elements' compounds, so a missing competing phase is likelier than usual."], "caution": "Some of these results are doubtful; see the notes after them.", "values": {"sites": {"Ag1": {"Vzz_1e21_V_per_m2": 3.51, "asymmetry": 0.28, "Vzz_axis": "at 54° to its shortest bond (to Ag)"}, "Ag2": {"Vzz_1e21_V_per_m2": 2.98, "asymmetry": 0.67, "Vzz_axis": "at 79° to its shortest bond (to Ag)"}, "Po": {"Vzz_1e21_V_per_m2": 17.9, "asymmetry": 0.53}}}, "structure": {"cell": {"a": 8.337, "b": 4.586, "c": 9.367, "beta": 125.27}, "sites": [["Ag", "4e", 0.0323, 0.1108, 0.3737], ["Ag", "4e", 0.3237, 0.6403, 0.4729], ["Po", "4e", 0.2797, 0.143, 0.2396]], "relaxed_in": "r²SCAN", "starting_structure": "a guess, made by putting other elements into another crystal's structure, with its cell estimated from like compounds, by learned potentials and a fit to DFT's volumes"}, "ground_state": {"method": "r²SCAN", "program": "dft", "energy_above_hull_meV_per_atom": 7, "magnetic_order": "none"}, "notes_on_the_results": {"notes": ["By Löwdin's projections, Ag1's d orbitals hold 9.90 electrons, and dxy + dx²−y² − (dxz + dyz)/2 − dz² is −0.01, with z along the axis of Vzz; Ag2's d orbitals hold 9.91 electrons, and dxy + dx²−y² − (dxz + dyz)/2 − dz² is −0.01, with z along the axis of Vzz. These counts move charge from anions to cations, so they compare only between sites with like neighbours, and to about 0.03 electron. A positive imbalance makes Vzz more positive, but uneven p orbitals, which aren't counted, often outweigh it.", "At Po, a coarser mesh of k-points may change the gradient by up to a quarter, or by 0.04 × 10²¹ V/m² where it is small.", "The remaining notes are on the crystal's structure and ground state.", "The ground state's bands, in r²SCAN, touch or overlap only slightly, and that functional can close a real gap.", "Spin–orbit coupling takes the ground state's density of states at the Fermi level from 0.06 to 0.04 per eV per atom."]}, "run_times": {"this_property": ["r²SCAN single point with electric field gradients, 2 runs (12 atoms): 23 s (324 k-points) and 37 s (616 k-points) on 16 vCPUs (Intel Xeon).", "r²SCAN single point (12 atoms, 324 k-points): 48 s on 16 vCPUs (Intel Xeon).", "Together these used 29 vCPU-minutes."]}}